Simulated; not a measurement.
{"material": "R-3m Ge₄As₂Te₇(0001) on P2₁/m V₂O₅(001)", "family": "junctions of semiconductors and insulators", "design": {"substrate": "V2O5", "film": "Ge4As2Te7", "fit": 1}, "method": "One abrupt interface between two stoichiometric slabs in vacuum, at 0 K, with the film strained to the substrate. Indices are on the axes of each space group's standard setting. Each crystal was relaxed beforehand in r²SCAN+rVV10 in VASP. The learned potential PET-MAD ranked its faces and endings, and with D3 chose the arrangement, and but for magnetic metals and some other magnets set the film's thinning and inner displacements and each slab's far face, which DFT holds as they are. r²SCAN+rVV10 in our DFT code (PAW, 480 eV, dipole correction) relaxed up to 6 Å on each side of the interface, and the same atoms of each slab alone, for up to three pairs of endings. The values are those of the pair with the highest work of separation less the cost of its two cuts, which is the potential's less what the bare slabs gain in DFT. Band edges are those of the unstrained bulk crystals in HSE06, plus any spin–orbit shift, lined up by the atoms' potentials in each slab's middle, and followed to the interface along any field there. The spin–orbit shifts of Ge₄As₂Te₇ are HSE06's own, on that build. They're how far the whole zone's edges move, against the mean potential, when the coupling is turned on.", "check_against_measurements": {"summary": "The valence offsets were compared with published measurements on 103 pairs, whatever face was measured, and the conduction offsets on 40, many of them derived from measured gaps. They were 0.91 and 0.93 eV off (root mean square). Half of the valence offsets were within 0.38 eV, but 19 missed by over 1 eV, and the worst by 3.9 eV. Sorted afterwards, those with a face that is said to be made neutral by a partly filled plane, or with a warning of a field, did no better than predicting no change, and those with a gap of over 6 eV were about 1.2 eV off. The work and the dipole are unchecked. About a fifth of the library was added after this comparison: most of its magnets, ordered alloys and semimetals, every crystal of over 24 atoms, and those with Pr, Nd or a noble gas.", "properties": {"valence offset": {"bar": "missed, with a mean error in a change of 0.92 eV, against a bar of 0.35 and 1.76 for predicting no change", "least_change_taken_as_resolved": "0.95 eV"}, "conduction offset": {"bar": "missed, with a mean error in a change of 0.70 eV, against a bar of 0.35 and 1.42 for predicting no change", "least_change_taken_as_resolved": "0.95 eV"}}}, "known_limit": "Our DFT code often warns that a k-mesh, which is shifted off Γ, lacks the crystal's symmetry. For 107 bulk crystals with that warning, the HSE06 gaps were within 0.1 eV of VASP's. Its effect on the slabs is untested.", "warnings": ["Nothing tests how far the two crystals would react in time, or whether this interface could be grown. Other faces, endings or oxygen contents can give very different values."], "caution": "Some of these results are doubtful; see the notes after them.", "substrate": {"formula": "V2O5", "space_group": "P2_1/m", "lattice_lengths_A": [6.248, 3.549, 6.996], "face": "(001)", "cells_in_the_ending": 1, "outer_planes_before_relaxing": "O, VO at 1.5 Å, O₂ at 2.2 Å, V at 2.8 Å", "on_the_relaxed_bare_face": "each element's outermost atom lies at a depth of 0.0 Å for O and 1.5 Å for V", "hse06_gap_eV": 2.83, "r2scan_rvv10_gap_without_spin_orbit_coupling_eV": 1.75, "spin_orbit_coupling_included": false, "bare_ionisation_energy_eV": 9.76, "bare_electron_affinity_eV": 6.94}, "film": {"formula": "Ge4As2Te7", "space_group": "R-3m", "lattice_lengths_A": [4.142, 4.142, 70.963], "face": "(0001)", "cells_in_the_ending": 1, "outer_planes_before_relaxing": "Te, As at 1.5 Å", "on_the_relaxed_bare_face": "each element's outermost atom lies at a depth of 0.0 Å for Te, 1.5 Å for As and 5.1 Å for Ge", "note": "The lattice lengths are the unstrained crystal's, and the bare levels the strained film's.", "hse06_gap_eV": 0.12, "r2scan_rvv10_gap_without_spin_orbit_coupling_eV": 0.11, "spin_orbit_coupling_included": true, "bare_ionisation_energy_eV": 4.48, "bare_electron_affinity_eV": 4.36}, "fit": "3 cells of Ge₄As₂Te₇(0001) on 2 of V₂O₅(001), with [1-100] along [010], in 44.4 Å² and 123 atoms; the film is strained by +0.6% and −1.1% in the plane and +0.5% along its normal", "values": {"valence_offset_eV": 2.62, "conduction_offset_eV": -0.09, "work_of_separation_J_per_m2": 0.41, "shortest_distance_across_A": 2.9, "interface_dipole_eV": -2.66, "alignment": "between types I and II, as the two conduction edges are nearly level"}, "standard_errors": {"valence_offset_eV": 0.2, "conduction_offset_eV": 0.2, "interface_dipole_eV": 0.2}, "definitions": {"valence_offset_eV": "The film's valence edge less the substrate's.", "conduction_offset_eV": "The film's conduction edge less the substrate's.", "work_of_separation_J_per_m2": "The energy to part the interface into two relaxed slabs, with the film still strained.", "shortest_distance_across_A": "The shortest distance between an atom of the substrate and one of the film.", "interface_dipole_eV": "How far joining raises the film's levels against the substrate's, from where a common vacuum level puts them.", "standard_errors": "Rough allowances for tied endings, a field in a slab, charge in r²SCAN's bands or a semimetal's gap on the k-mesh. They aren't statistical, and leave out the method's own error."}, "search": ["the learned potential PET-MAD, with D3's dispersion, relaxed 32 placings, and has a work of separation of 0.53 J/m² for this one", "V₂O₅ ends, before relaxing and in one cell of its face, in O, VO at 1.5 Å, O₂ at 2.2 Å, V at 2.8 Å", "Ge₄As₂Te₇ ends, before relaxing and in one cell of its face, in Te, As at 1.5 Å"], "other_endings": [], "bonding": "shortest distance across 2.90 Å (Te–O, the film's atom first); contacts within 1.17 times their covalent radii and 0.7 Å of both atoms' shortest: none", "structure": {"cell_A": [[-7.098, 0.0, 0.0], [-3.549, -6.248, 0.0], [0.0, 0.0, 57.6]], "symbols": "O O V O O V O O V O O V O O O O V O O V O O V O O V O O O O V O O V O O V O O V O O O O V O O V O O V O O V O O O O V O O V O O V O O V O O O O V O O V O O V O O V O O Te As Te Ge Te Ge Te Ge Te Ge Te As Te Te As Te Ge Te Ge Te Ge Te Ge Te As Te Te As Te Ge Te Ge Te Ge Te Ge Te As Te", "substrate_atoms": 84, "positions_from_the_learned_potential_A": [[-4.43, -4.37, 6.88], [-4.44, -0.36, 8.26], [-4.43, -4.76, 8.38], [-6.21, -4.74, 9.0], [-4.44, -2.87, 9.13], [-4.44, -1.34, 9.68], [-6.21, -1.04, 10.14], [-4.44, -5.43, 10.62], [-6.21, -5.11, 11.07], [-6.21, -3.58, 11.6], [-4.44, -1.72, 11.77], [-6.21, -1.68, 12.37], [-6.21, -6.1, 12.5], [-4.44, -4.3, 13.87], [-6.21, -2.1, 13.88], [-4.44, -0.3, 15.25], [-4.44, -4.69, 15.4], [-6.21, -4.69, 16.0], [-4.44, -2.82, 16.15], [-4.44, -1.27, 16.68], [-6.21, -0.96, 17.15], [-4.44, -5.4, 17.6], [-6.21, -5.09, 18.07], [-6.21, -3.54, 18.6], [-4.44, -1.67, 18.75], [-6.21, -1.67, 19.35], [-6.21, -6.06, 19.5], [-4.44, -4.26, 20.87], [-6.21, -2.06, 20.88], [-4.44, -0.23, 22.26], [-4.44, -4.63, 22.38], [-6.21, -4.62, 23.0], [-4.44, -2.75, 23.15], [-4.44, -1.21, 23.67], [-6.21, -0.91, 24.16], [-4.44, -5.28, 24.64], [-6.21, -4.96, 25.02], [-6.22, -3.44, 25.58], [-4.43, -1.58, 25.79], [-6.22, -1.5, 26.32], [-6.2, -5.94, 26.51], [-6.31, -2.01, 27.83], [-7.98, -4.37, 6.88], [-0.89, -0.36, 8.26], [-7.98, -4.76, 8.38], [-9.76, -4.74, 9.0], [-7.99, -2.87, 9.13], [-0.89, -1.34, 9.68], [-2.66, -1.04, 10.14], [-7.99, -5.43, 10.62], [-9.76, -5.11, 11.07], [-2.66, -3.58, 11.6], [-7.99, -1.72, 11.77], [-2.66, -1.68, 12.37], [-9.76, -6.1, 12.5], [-7.99, -4.3, 13.87], [-2.66, -2.1, 13.88], [-0.89, -0.3, 15.25], [-7.99, -4.69, 15.4], [-9.76, -4.69, 16.0], [-7.99, -2.82, 16.15], [-0.89, -1.27, 16.68], [-2.66, -0.96, 17.15], [-7.99, -5.4, 17.6], [-9.76, -5.09, 18.07], [-2.66, -3.54, 18.6], [-7.99, -1.67, 18.75], [-2.66, -1.67, 19.35], [-9.76, -6.06, 19.5], [-7.99, -4.26, 20.87], [-2.66, -2.06, 20.88], [-0.88, -0.22, 22.27], [-7.99, -4.63, 22.38], [-2.66, -4.61, 23.0], [-7.99, -2.75, 23.14], [-0.89, -1.22, 23.67], [-2.67, -0.91, 24.16], [-7.99, -5.3, 24.64], [-9.76, -4.97, 25.04], [-2.66, -3.45, 25.61], [-0.89, -1.56, 25.71], [-2.64, -1.48, 26.32], [-9.77, -5.96, 26.53], [-2.54, -1.94, 27.84], [-0.8, -0.4, 50.72], [-3.23, -4.43, 49.17], [-2.01, -2.48, 47.34], [-4.45, -2.34, 45.65], [-3.2, -4.58, 43.86], [-2.07, -2.34, 42.13], [-4.37, -2.49, 40.38], [-3.25, -4.42, 38.6], [-2.0, -2.5, 36.88], [-8.0, -4.42, 35.05], [-3.22, -4.56, 33.41], [-2.14, -2.29, 31.49], [-0.91, -0.29, 29.99], [-4.35, -2.48, 50.72], [-3.23, -0.27, 49.17], [-5.56, -4.56, 47.34], [-8.0, -4.42, 45.65], [-3.2, -0.41, 43.86], [-5.62, -4.42, 42.13], [-7.92, -4.58, 40.38], [-3.25, -0.25, 38.6], [-5.55, -4.58, 36.88], [-0.9, -0.26, 35.05], [-3.22, -0.4, 33.43], [-5.69, -4.39, 31.5], [-4.41, -2.51, 30.0], [-7.9, -4.56, 50.72], [-6.78, -2.35, 49.17], [-5.56, -0.4, 47.34], [-0.9, -0.26, 45.65], [-6.74, -2.49, 43.86], [-5.62, -0.26, 42.13], [-0.82, -0.41, 40.38], [-6.8, -2.34, 38.6], [-5.55, -0.42, 36.88], [-4.45, -2.34, 35.05], [-6.76, -2.47, 33.45], [-5.7, -0.17, 31.47], [-7.99, -4.53, 29.93]], "relaxed_positions_A": [[-4.43, -4.37, 6.88], [-4.44, -0.36, 8.26], [-4.43, -4.76, 8.38], [-6.21, -4.74, 9.0], [-4.44, -2.87, 9.13], [-4.44, -1.34, 9.68], [-6.21, -1.04, 10.14], [-4.44, -5.43, 10.62], [-6.21, -5.11, 11.07], [-6.21, -3.58, 11.6], [-4.44, -1.72, 11.77], [-6.21, -1.68, 12.37], [-6.21, -6.1, 12.5], [-4.44, -4.3, 13.87], [-6.21, -2.1, 13.88], [-4.44, -0.3, 15.25], [-4.44, -4.69, 15.4], [-6.21, -4.69, 16.0], [-4.44, -2.82, 16.15], [-4.44, -1.27, 16.68], [-6.21, -0.96, 17.15], [-4.44, -5.4, 17.6], [-6.21, -5.09, 18.07], [-6.21, -3.54, 18.6], [-4.44, -1.67, 18.75], [-6.21, -1.67, 19.35], [-6.21, -6.06, 19.5], [-4.44, -4.26, 20.87], [-6.21, -2.06, 20.88], [-4.44, -0.24, 22.26], [-4.43, -4.62, 22.38], [-6.21, -4.63, 22.99], [-4.44, -2.75, 23.15], [-4.44, -1.21, 23.67], [-6.21, -0.91, 24.17], [-4.43, -5.32, 24.61], [-6.21, -5.0, 25.05], [-6.21, -3.47, 25.6], [-4.43, -1.59, 25.79], [-6.22, -1.57, 26.33], [-6.2, -5.98, 26.5], [-6.32, -2.02, 27.85], [-7.98, -4.37, 6.88], [-0.89, -0.36, 8.26], [-7.98, -4.76, 8.38], [-9.76, -4.74, 9.0], [-7.99, -2.87, 9.13], [-0.89, -1.34, 9.68], [-2.66, -1.04, 10.14], [-7.99, -5.43, 10.62], [-9.76, -5.11, 11.07], [-2.66, -3.58, 11.6], [-7.99, -1.72, 11.77], [-2.66, -1.68, 12.37], [-9.76, -6.1, 12.5], [-7.99, -4.3, 13.87], [-2.66, -2.1, 13.88], [-0.89, -0.3, 15.25], [-7.99, -4.69, 15.4], [-9.76, -4.69, 16.0], [-7.99, -2.82, 16.15], [-0.89, -1.27, 16.68], [-2.66, -0.96, 17.15], [-7.99, -5.4, 17.6], [-9.76, -5.09, 18.07], [-2.66, -3.54, 18.6], [-7.99, -1.67, 18.75], [-2.66, -1.67, 19.35], [-9.76, -6.06, 19.5], [-7.99, -4.26, 20.87], [-2.66, -2.06, 20.88], [-0.88, -0.23, 22.26], [-7.99, -4.62, 22.38], [-2.66, -4.62, 22.99], [-7.98, -2.75, 23.13], [-0.89, -1.21, 23.67], [-2.66, -0.91, 24.16], [-7.99, -5.32, 24.62], [-9.76, -5.01, 25.06], [-2.66, -3.48, 25.62], [-0.89, -1.59, 25.72], [-2.65, -1.56, 26.33], [-9.77, -5.99, 26.51], [-2.54, -1.97, 27.86], [-0.8, -0.41, 50.72], [-3.22, -4.45, 49.17], [-2.0, -2.49, 47.34], [-4.44, -2.36, 45.65], [-3.19, -4.59, 43.87], [-2.06, -2.35, 42.13], [-4.36, -2.51, 40.38], [-3.24, -4.43, 38.6], [-2.0, -2.51, 36.88], [-7.99, -4.44, 35.05], [-3.22, -4.56, 33.39], [-2.16, -2.29, 31.47], [-0.92, -0.3, 29.97], [-4.34, -2.5, 50.72], [-3.22, -0.28, 49.17], [-5.55, -4.58, 47.34], [-7.99, -4.44, 45.65], [-3.19, -0.43, 43.87], [-5.61, -4.44, 42.13], [-7.91, -4.59, 40.38], [-3.24, -0.27, 38.6], [-5.55, -4.6, 36.88], [-0.89, -0.27, 35.05], [-3.22, -0.42, 33.41], [-5.7, -4.41, 31.47], [-4.42, -2.53, 29.99], [-7.89, -4.58, 50.72], [-6.77, -2.37, 49.17], [-5.55, -0.41, 47.34], [-0.89, -0.27, 45.65], [-6.74, -2.51, 43.87], [-5.61, -0.27, 42.13], [-0.81, -0.43, 40.38], [-6.79, -2.35, 38.6], [-5.55, -0.43, 36.88], [-4.44, -2.35, 35.05], [-6.76, -2.48, 33.45], [-5.71, -0.17, 31.44], [-7.99, -4.54, 29.91]], "largest_force_eV_per_A": 0.02}, "notes_on_the_results": {"warnings": ["Spin–orbit coupling may close or invert Ge₄As₂Te₇'s gap, so its edges may be out by a few tenths of an eV.", "In r²SCAN's narrower gaps the two crystals' bands overlap, so charge that passes between them may make the offsets too small.", "The comparison with measurements had no search of the whole zone, and took every spin–orbit shift from r²SCAN, so it doesn't test how the edges of Ge₄As₂Te₇ are found here."]}, "run_times": ["structure search with the learned potential PET-MAD and D3 (123 atoms): 224 s on 16 vCPUs (Intel Xeon).", "r²SCAN+rVV10 potentials and edges of a bulk crystal in our DFT code, 2 runs (13 to 14 atoms): 6 to 8 s each on 16 vCPUs (AMD EPYC).", "HSE06 band edges of a bulk crystal in our DFT code, 2 runs (13 to 14 atoms): 11 to 43 s each on 16 vCPUs (AMD EPYC).", "r²SCAN+rVV10 relaxation of a slab in our DFT code, 3 runs (39 to 123 atoms): 50 to 364 s each on 16 vCPUs (AMD EPYC).", "r²SCAN+rVV10 single point of a slab in our DFT code, 3 runs (39 to 123 atoms): 24 to 212 s each on 16 vCPUs (AMD EPYC, Intel Xeon).", "HSE06 band edges of V₂O₅, at listed points and over the zone, in our DFT code (14 atoms): 12 s on 16 vCPUs (AMD EPYC).", "HSE06 band edges of Ge₄As₂Te₇, at listed points and over the zone, in our DFT code (13 atoms): 103 s on 16 vCPUs (AMD EPYC).", "HSE06 band edges of Ge₄As₂Te₇ over the zone, without and with spin–orbit coupling, each started from r²SCAN, in our DFT code (13 atoms): 436 s on 16 vCPUs (Intel Xeon)."]}